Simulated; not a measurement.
{"series": "Thermal ALD from RhF6 and Si2H6", "what_changes": "the film or its face", "about": "These values are gathered from the members' own records, and the series may have further members that aren't given here. A pair of members is compared in the methods that have both. The methods disagree on it if two put it in opposite orders, each by more than any stated margin, and it's otherwise too close to tell if one is within that margin. Signs are counted likewise. A percentage is null where the mean size is within the margin. Agreement between methods doesn't show that they're right.", "quantities": [{"quantity": "the lowest temperature at which the film grows, limited or not, in K", "methods_and_checks": ["Our own mean-field simulations of thermal ALD on one face of the film, every 25 °C from 50 to 650 °C, with rate constants from plane-wave DFT: rev-vdW-DF2's structures and vibrations, and each functional's single points. Doses are 10 Pa of the precursor for 2 s and 100 Pa of each co-reactant for 10 s. optB88-vdW is close kin to rev-vdW-DF2, and RPBE has no dispersion, which can give a molecule a false barrier to landing. The model has only the film's own surface and buries free carbon only where a quantity says so, so it can miss the decomposition that ends a real window. It assumes that by-products never return, so that an uphill cycle can run, that a dose of Si or B limits itself, and that just one layer of a compound film can react in a cycle, and mixes freely. It also assumes that H and a co-reactant's own species don't crowd the precursor's, though in DFT's layers they do. Many windows rest on that, so a note gives rev-vdW-DF2's value with shared crowding where it differs. Each cycle has its own list of steps, whose choice can change a carbon-bearing precursor's growth hundreds of times, and decide whether there is any. A full layer can jam, since a step's products need their whole size in it, which can give a false lack of growth. Growth can be very sensitive to those sizes: making one residue 7% smaller cut one cycle's a hundredfold, and giving fragments that differ only in H their own sizes, in place of one, moved some onsets by over 200 K, in several functionals alike. Growth counts as the film's where it's near its composition, the precursor doesn't go on depositing with its residues, and no one foreign solid stays favoured, with over one atom a nm² of its foreign elements on the face, through all the doses (in unlimited growth, the precursor's) of the last cycle, or of most of the last ones where they swing. One usually is after some dose, so a real film may be impure. Growth doesn't count as self-limited where a longer dose of the precursor, or of a co-reactant with Al or Zn, was found to raise the deposit steeply, to several layers. All four functionals put every checked deposition from a halide, a carbonyl or RuO4 too far uphill, by about half of its enthalpy's mean size, so a lack of growth, or etching, may be false even where they agree. This model missed our pass mark against published processes (70% of each outcome right, and temperatures within 50 K, better than guessing their median and 75% in order). So did an earlier version, whose cases guided its changes. It ran at its own doses, on flat faces, and is fitted to no case, but wasn't built blind to any. Growth counted, self-limited or not, at any temperature that the paper tried, unless one foreign solid stayed favoured. The figures are rev-vdW-DF2's. Its new cases are too few for a pass. Of 6 processes that grew the metal, it grew it in 3, but all of those are just old cases with one more dose. In 6 that grew an oxide or a nitride, it grew no metal, but nothing else either. For 7 precursors, its temperatures of decomposition were a mean 219 K from the published ones (42% of the absolute temperature; +162 K with its sign), or 120 K (23%; +40 K) if their carbon can become graphite, against 85 K for guessing their median. Many of the published ones are only upper bounds, and one is disputed. On the old cases, which are no test of the changes, it grew the metal in 19 of the 24 that did (RPBE in 4, and rev-vdW-DF2 in 2 if every adsorbate crowds every other), and wrongly in 3 of the 11 that didn't. It was off by 78 K (16%; +58 K) in 18 lowest reported temperatures of growth, against 47 K for guessing, and by 267 K (50%; +255 K) in 8 of decomposition, or 126 K (24%; +37 K) with graphite, against 86 K. Temperatures outside 50 to 650 °C count as those ends, and without graphite 9 of the 15 precursors didn't decompose below 650 °C. Most of the processes that grew the metal burn the ligands of Ru, Rh or Ir, and none confirms the model's growth from a chloride, or of a silicide or an aluminide. The model also missed our pass mark on published processes for Co, Cu, Ni, Pt, W and four nitrides, with no silicide or aluminide among them. They were listed beforehand, but the model was then changed after runs on closely related cycles, and a few weren't calculated. In rev-vdW-DF2 it grew the metal in 13 of 15 that did (7 if every adsorbate crowds every other, and 4 in RPBE), though two of those were only a Cu precursor's own decomposition. The count stayed at 13 until more of nitrogen's steps were added, which made it 14, but that came after these results had been seen, so the gain is no test. It grew the metal in just 2 of 12 more that had been set aside as poorer tests. It grew a conducting nitride in 2 of 10 that did, and only from 450 °C. Of 28 that gave an oxide, another nitride or nothing, it wrongly grew the conductor in 11 (4 with that crowding), and nothing in 14. With O₂ or O₃ as the only co-reactant, all 12 processes of Co, Cu, Ni and W really gave oxides, but it gave the metal in 7. It was off by a mean 122 K (23% of the absolute temperature; +89 K with its sign) in 11 lowest reported temperatures of growth, most of all on the nitrides, against 79 K for guessing their median. In 11 temperatures of decomposition, many only bounds and none on Cu or Ni, it was off by 264 K (51%; +264 K), or 135 K (26%; +84 K) with graphite, against 66 K. Those figures count as 650 °C the 2 that didn't grow below that, and the 7 that didn't decompose (1 with graphite)."], "members": [{"member": "MnP-type RhSi(011)", "note": "With shared crowding, none. At 250 °C rev-vdW-DF2 favours solid RhF3 after RhF6, by 0.48 eV an atom. The model keeps such atoms on top, for another dose to remove, so a real film may be less pure, or that solid. At 75 to 450 °C in rev-vdW-DF2; 100 to 575 °C in r²SCAN+rVV10; 75 to 500 °C in optB88-vdW the deposit's ratio of Si to Rh is over an eighth off 1, so some or all of it is another silicide or the metal, though it counts as RhSi. RhF4 or RhF5 leaves as fast as its vapour pressure in the model allows at 75 to 100 °C in rev-vdW-DF2; 150 to 200 °C in r²SCAN+rVV10; 125 to 175 °C in optB88-vdW. That rate is an upper bound, and the pressure can be several powers of ten off, so any etching, onset or end of growth there is unsure. In rev-vdW-DF2 at 250 °C more of the metal goes into Rh3Si4 than into RhSi. It counts as the film because the whole deposit is within 9 at.% of its composition. Up to 400 °C the film is etched as RhF5 in only some functionals (325 to 400 °C in RPBE), so that may be their error. In rev-vdW-DF2 at 75 to 400 °C a dose converts or removes nearly all of the main solid in the one layer within reach, so with a deeper reach it might go on. Near or below the simulated amounts of F*, DFT's layers rebuild the face or react, so their saturation is unsure, and a real face may go on reacting.", "rev-vdW-DF2": 348.0, "r²SCAN+rVV10": 373.0, "optB88-vdW": 348.0, "RPBE": 348.0}, {"member": "Rh(111)", "note": "With shared crowding, 398 K. The cycles already deposit from 323 K in rev-vdW-DF2 (solid RhSi), 373 K in r²SCAN+rVV10 (solid RhSi) and 323 K in optB88-vdW (solid RhSi), and only the favouring of that solid keeps this from counting. How much of it would form wasn't calculated. At 250 °C rev-vdW-DF2 favours solid RhF3 after RhF6, by 0.69 eV an atom; and Rh3Si4 after Si2H6, by 1.55 eV an atom. The model keeps such atoms on top, for another dose to remove, so a real film may be less pure, or that solid. RhF4 or RhF5 leaves as fast as its vapour pressure in the model allows at 75 to 125 °C in rev-vdW-DF2; 150 to 225 °C in r²SCAN+rVV10; 125 to 200 °C in optB88-vdW. That rate is an upper bound, and the pressure can be several powers of ten off, so any etching, onset or end of growth there is unsure. Near or below the simulated amounts of F*, DFT's layers rebuild the face or react, so their saturation is unsure, and a real face may go on reacting.", "rev-vdW-DF2": 373.0, "r²SCAN+rVV10": 473.0, "optB88-vdW": 398.0, "RPBE": 348.0}], "agreement": {"margin": 25.0, "all methods but RPBE": {"on_each_member's_sign": {"agree": 2, "disagree": 0}, "on_each_pair's_order": {"agree": 0, "disagree": 0, "too_close_to_tell": 1}}, "all methods": {"on_each_member's_sign": {"agree": 2, "disagree": 0}, "on_each_pair's_order": {"agree": 0, "disagree": 0, "too_close_to_tell": 1}}, "r²SCAN+rVV10 against rev-vdW-DF2": {"on_each_member's_sign": {"agree": 2, "disagree": 0}, "on_each_pair's_order": {"agree": 0, "disagree": 0, "too_close_to_tell": 1}, "mean_difference": 62.5, "mean_absolute_difference_as_percent_of_the_mean_size": 17.3, "mean_absolute_difference_in_changes_between_members_as_percent_of_their_mean_size": null}, "optB88-vdW against rev-vdW-DF2": {"on_each_member's_sign": {"agree": 2, "disagree": 0}, "on_each_pair's_order": {"agree": 0, "disagree": 0, "too_close_to_tell": 1}, "mean_difference": 12.5, "mean_absolute_difference_as_percent_of_the_mean_size": 3.5, "mean_absolute_difference_in_changes_between_members_as_percent_of_their_mean_size": null}, "RPBE against rev-vdW-DF2": {"on_each_member's_sign": {"agree": 2, "disagree": 0}, "on_each_pair's_order": {"agree": 0, "disagree": 0, "too_close_to_tell": 1}, "mean_difference": -12.5, "mean_absolute_difference_as_percent_of_the_mean_size": 3.5, "mean_absolute_difference_in_changes_between_members_as_percent_of_their_mean_size": null}}}, {"quantity": "the width of the film's window of self-limited growth up to 400 °C, in K (25 for each temperature in it)", "methods_and_checks": ["Our own mean-field simulations of thermal ALD on one face of the film, every 25 °C from 50 to 650 °C, with rate constants from plane-wave DFT: rev-vdW-DF2's structures and vibrations, and each functional's single points. Doses are 10 Pa of the precursor for 2 s and 100 Pa of each co-reactant for 10 s. optB88-vdW is close kin to rev-vdW-DF2, and RPBE has no dispersion, which can give a molecule a false barrier to landing. The model has only the film's own surface and buries free carbon only where a quantity says so, so it can miss the decomposition that ends a real window. It assumes that by-products never return, so that an uphill cycle can run, that a dose of Si or B limits itself, and that just one layer of a compound film can react in a cycle, and mixes freely. It also assumes that H and a co-reactant's own species don't crowd the precursor's, though in DFT's layers they do. Many windows rest on that, so a note gives rev-vdW-DF2's value with shared crowding where it differs. Each cycle has its own list of steps, whose choice can change a carbon-bearing precursor's growth hundreds of times, and decide whether there is any. A full layer can jam, since a step's products need their whole size in it, which can give a false lack of growth. Growth can be very sensitive to those sizes: making one residue 7% smaller cut one cycle's a hundredfold, and giving fragments that differ only in H their own sizes, in place of one, moved some onsets by over 200 K, in several functionals alike. Growth counts as the film's where it's near its composition, the precursor doesn't go on depositing with its residues, and no one foreign solid stays favoured, with over one atom a nm² of its foreign elements on the face, through all the doses (in unlimited growth, the precursor's) of the last cycle, or of most of the last ones where they swing. One usually is after some dose, so a real film may be impure. Growth doesn't count as self-limited where a longer dose of the precursor, or of a co-reactant with Al or Zn, was found to raise the deposit steeply, to several layers. All four functionals put every checked deposition from a halide, a carbonyl or RuO4 too far uphill, by about half of its enthalpy's mean size, so a lack of growth, or etching, may be false even where they agree. This model missed our pass mark against published processes (70% of each outcome right, and temperatures within 50 K, better than guessing their median and 75% in order). So did an earlier version, whose cases guided its changes. It ran at its own doses, on flat faces, and is fitted to no case, but wasn't built blind to any. Growth counted, self-limited or not, at any temperature that the paper tried, unless one foreign solid stayed favoured. The figures are rev-vdW-DF2's. Its new cases are too few for a pass. Of 6 processes that grew the metal, it grew it in 3, but all of those are just old cases with one more dose. In 6 that grew an oxide or a nitride, it grew no metal, but nothing else either. For 7 precursors, its temperatures of decomposition were a mean 219 K from the published ones (42% of the absolute temperature; +162 K with its sign), or 120 K (23%; +40 K) if their carbon can become graphite, against 85 K for guessing their median. Many of the published ones are only upper bounds, and one is disputed. On the old cases, which are no test of the changes, it grew the metal in 19 of the 24 that did (RPBE in 4, and rev-vdW-DF2 in 2 if every adsorbate crowds every other), and wrongly in 3 of the 11 that didn't. It was off by 78 K (16%; +58 K) in 18 lowest reported temperatures of growth, against 47 K for guessing, and by 267 K (50%; +255 K) in 8 of decomposition, or 126 K (24%; +37 K) with graphite, against 86 K. Temperatures outside 50 to 650 °C count as those ends, and without graphite 9 of the 15 precursors didn't decompose below 650 °C. Most of the processes that grew the metal burn the ligands of Ru, Rh or Ir, and none confirms the model's growth from a chloride, or of a silicide or an aluminide. The model also missed our pass mark on published processes for Co, Cu, Ni, Pt, W and four nitrides, with no silicide or aluminide among them. They were listed beforehand, but the model was then changed after runs on closely related cycles, and a few weren't calculated. In rev-vdW-DF2 it grew the metal in 13 of 15 that did (7 if every adsorbate crowds every other, and 4 in RPBE), though two of those were only a Cu precursor's own decomposition. The count stayed at 13 until more of nitrogen's steps were added, which made it 14, but that came after these results had been seen, so the gain is no test. It grew the metal in just 2 of 12 more that had been set aside as poorer tests. It grew a conducting nitride in 2 of 10 that did, and only from 450 °C. Of 28 that gave an oxide, another nitride or nothing, it wrongly grew the conductor in 11 (4 with that crowding), and nothing in 14. With O₂ or O₃ as the only co-reactant, all 12 processes of Co, Cu, Ni and W really gave oxides, but it gave the metal in 7. It was off by a mean 122 K (23% of the absolute temperature; +89 K with its sign) in 11 lowest reported temperatures of growth, most of all on the nitrides, against 79 K for guessing their median. In 11 temperatures of decomposition, many only bounds and none on Cu or Ni, it was off by 264 K (51%; +264 K), or 135 K (26%; +84 K) with graphite, against 66 K. Those figures count as 650 °C the 2 that didn't grow below that, and the 7 that didn't decompose (1 with graphite)."], "members": [{"member": "MnP-type RhSi(011)", "note": "With shared crowding, 0 K. At 250 °C rev-vdW-DF2 favours solid RhF3 after RhF6, by 0.48 eV an atom. The model keeps such atoms on top, for another dose to remove, so a real film may be less pure, or that solid. At 75 to 450 °C in rev-vdW-DF2; 100 to 575 °C in r²SCAN+rVV10; 75 to 500 °C in optB88-vdW the deposit's ratio of Si to Rh is over an eighth off 1, so some or all of it is another silicide or the metal, though it counts as RhSi. RhF4 or RhF5 leaves as fast as its vapour pressure in the model allows at 75 to 100 °C in rev-vdW-DF2; 150 to 200 °C in r²SCAN+rVV10; 125 to 175 °C in optB88-vdW. That rate is an upper bound, and the pressure can be several powers of ten off, so any etching, onset or end of growth there is unsure. In rev-vdW-DF2 at 250 °C more of the metal goes into Rh3Si4 than into RhSi. It counts as the film because the whole deposit is within 9 at.% of its composition. Up to 400 °C the film is etched as RhF5 in only some functionals (325 to 400 °C in RPBE), so that may be their error. In rev-vdW-DF2 at 75 to 400 °C a dose converts or removes nearly all of the main solid in the one layer within reach, so with a deeper reach it might go on. Near or below the simulated amounts of F*, DFT's layers rebuild the face or react, so their saturation is unsure, and a real face may go on reacting.", "r²SCAN+rVV10": 325.0, "RPBE": 250.0}, {"member": "Rh(111)", "note": "With shared crowding, 25 K. At 250 °C rev-vdW-DF2 favours solid RhF3 after RhF6, by 0.69 eV an atom; and Rh3Si4 after Si2H6, by 1.55 eV an atom. The model keeps such atoms on top, for another dose to remove, so a real film may be less pure, or that solid. RhF4 or RhF5 leaves as fast as its vapour pressure in the model allows at 75 to 125 °C in rev-vdW-DF2; 150 to 225 °C in r²SCAN+rVV10; 125 to 200 °C in optB88-vdW. That rate is an upper bound, and the pressure can be several powers of ten off, so any etching, onset or end of growth there is unsure. Near or below the simulated amounts of F*, DFT's layers rebuild the face or react, so their saturation is unsure, and a real face may go on reacting.", "rev-vdW-DF2": 325.0, "r²SCAN+rVV10": 225.0, "optB88-vdW": 300.0}]}]}